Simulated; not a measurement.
{"formula": "Y2Mg15Zn2", "space_group": "R-3m", "property": "Bader charges", "method": {"name": "r²SCAN, with Bader's analysis of the density", "program": "our DFT code", "known_error": "In our tests on over 100 crystals, our DFT code's and VASP's mean charges of an element differed by 0.01 e in the median, and by about 0.3 e at most, in perchlorates, where our DFT code's match a calculation with all the electrons."}, "notes": ["Sites are numbered by element in the order of the structure's list, and are given only where an element's atoms differ by 0.05 e or more.", "A Bader charge is not an oxidation state: in a salt it's usually smaller, and in an alloy it also counts how the atoms share the space.", "Our own script averages the atoms' charges, and gives any maximum of the density on a bond between two like atoms of a non-metal or metalloid to those atoms.", "Electrons between the atoms, as in an electride, count as an atom's unless the density has a maximum there."], "values": {"mean_charges_e": {"Y": 1.36, "Mg": 0.97, "Zn": -1.43}, "charges_of_unlike_sites_e": {"Mg1": 1.17, "Mg2": 0.89, "Mg3": 0.96}, "mean_basin_volumes_Å3": {"Y": 23.2, "Mg": 12.4, "Zn": 32.9}, "electrons_outside_the_atoms_per_formula_unit": 14.47}, "structure": {"cell": {"a": 10.017, "c": 15.003}, "sites": [["Y", "6c", 0, 0, 0.3196], ["Mg", "9d", 0.5, 0, 0.5], ["Mg", "18f", 0.3003, 0, 0], ["Mg", "18h", 0.1647, 0.8353, 0.4857], ["Zn", "6c", 0, 0, 0.0938]], "relaxed_in": "r²SCAN", "starting_structure": "a guess, made by putting other elements into a known structure and scaling its cell"}, "ground_state": {"method": "r²SCAN", "program": "our DFT code", "energy_above_hull_meV_per_atom": 94, "magnetic_order": "none"}, "notes_on_the_results": {"notes": ["The density has maxima away from the nuclei, whose 14.47 electrons per formula unit belong to no atom.", "The basins leave out 31% of the cell, where the density is under 0.001 electrons per bohr³ or belongs to no atom."]}, "run_times": {"this_property": ["Our DFT code, r²SCAN single point with Bader charges (19 atoms, 200 k-points): 47 s on 16 vCPUs (Intel Xeon)."]}}